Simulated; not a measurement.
{"material": "amorphous Si₈₀Y₁₅Ti₅ oxynitride with 38% N", "family": "silicate, aluminate and oxynitride glasses", "design": {"Al": 0, "Mg": 0, "Sr": 0, "La": 0, "Y": 15, "Sc": 0, "Ta": 0, "Ti": 5, "nitrogen": 38}, "nominal_atomic_percent": {"Si": 30.56, "Y": 5.73, "Ti": 1.91, "O": 38.31, "N": 23.48}, "method": "One small cell of this glass, which a learned potential quenched from the melt. r²SCAN in the DFT code relaxed the atoms without spin, in a cell whose volume the potential had set, and HSE06 was run on the result. A gap lies between a cell's highest filled and lowest empty levels at Γ, so tail and defect states count. The formation energy is from the elements' crystals and O₂ and N₂ molecules, with no correction. The quench is many orders of magnitude faster than any real melt's, and the glass has no hydrogen or pores, so a deposited film may be denser or lighter. This composition may crystallise, unmix or lose nitrogen when it is really melted.", "check_against_measurements": "None of these values has been checked against measurements.", "atoms_in_the_cell": {"N": 18, "O": 31, "Si": 24, "Ti": 2, "Y": 4}, "shows_crystalline_order": false, "formation_energy_ev_per_atom": -2.285, "r2scan_gap_ev": 2.552, "hse06_gap_ev": 3.717, "relaxation": {"converged": true, "steps": 6, "energy_change_ev": -0.119, "largest_force_left_ev_per_angstrom": 0.042}, "structure_from_the_learned_potential": {"cubic_cell_side_angstrom": 10.027, "positions_angstrom": {"N": [[3.066, 1.153, 1.653], [0.305, 9.194, 2.759], [6.392, 2.723, 9.382], [5.531, 7.047, 3.882], [4.729, 3.104, 2.352], [1.567, 9.31, 0.115], [10.015, 9.354, 7.549], [2.558, 8.538, 7.448], [6.579, 7.331, 0.996], [8.432, 1.722, 1.318], [2.647, 7.879, 3.97], [7.843, 7.789, 8.578], [5.132, 7.624, 8.406], [4.123, 6.644, 5.944], [7.787, 10.02, 3.624], [9.933, 4.483, 7.855], [1.509, 6.834, 1.545], [8.24, 7.064, 3.125]], "O": [[4.236, 1.484, 4.406], [8.755, 5.782, 0.036], [7.126, 9.179, 6.79], [2.875, 5.235, 2.819], [1.216, 4.635, 9.839], [0.666, 6.016, 4.068], [3.116, 5.818, 8.207], [9.282, 8.009, 5.02], [0.096, 3.15, 5.667], [6.666, 6.49, 6.399], [5.631, 4.431, 4.783], [4.231, 6.286, 0.603], [9.238, 8.25, 0.658], [4.523, 9.218, 5.477], [0.728, 7.036, 8.8], [2.069, 2.7, 3.583], [5.941, 0.841, 0.892], [5.564, 1.687, 6.916], [7.633, 3.34, 6.89], [5.104, 4.144, 7.553], [4.223, 8.818, 0.689], [1.569, 1.028, 5.514], [2.492, 3.299, 7.688], [7.07, 2.543, 3.688], [8.671, 5.279, 5.414], [6.688, 5.001, 2.5], [3.716, 3.844, 9.867], [0.749, 2.077, 9.322], [3.694, 0.926, 9.166], [7.93, 0.506, 8.958], [9.734, 1.895, 3.495]], "Si": [[0.882, 2.214, 4.614], [6.65, 6.645, 2.616], [5.982, 3.773, 3.299], [9.032, 4.069, 6.456], [5.089, 7.579, 0.137], [1.953, 6.562, 3.196], [7.279, 1.435, 0.116], [8.828, 8.718, 3.434], [3.178, 10.014, 0.401], [3.678, 7.211, 7.491], [3.691, 4.306, 8.294], [9.173, 6.433, 4.42], [4.154, 7.836, 4.662], [8.408, 9.321, 7.982], [1.172, 8.606, 8.492], [5.547, 5.976, 5.303], [8.065, 7.28, 0.133], [0.037, 5.634, 9.126], [8.177, 1.511, 2.954], [0.705, 8.319, 1.344], [3.538, 2.046, 3.07], [1.076, 3.422, 8.594], [6.58, 7.702, 7.479], [6.257, 2.946, 7.707]], "Ti": [[4.777, 2.281, 0.552], [2.751, 5.394, 1.017]], "Y": [[6.155, 0.583, 5.071], [0.634, 1.299, 1.316], [1.19, 8.925, 5.439], [3.467, 0.864, 6.917]]}}, "structure_relaxed_by_dft": {"cubic_cell_side_angstrom": 10.027, "positions_angstrom": {"N": [[3.104, 1.176, 1.632], [0.303, 9.191, 2.744], [6.378, 2.698, 9.377], [5.516, 7.031, 3.875], [4.707, 3.088, 2.395], [1.567, 9.31, 0.107], [10.013, 9.352, 7.544], [2.555, 8.521, 7.443], [6.585, 7.324, 0.989], [8.44, 1.736, 1.306], [2.642, 7.883, 3.977], [7.864, 7.763, 8.577], [5.14, 7.634, 8.399], [4.112, 6.631, 5.943], [7.771, 10.021, 3.62], [9.928, 4.478, 7.863], [1.521, 6.844, 1.538], [8.236, 7.065, 3.109]], "O": [[4.189, 1.457, 4.437], [8.785, 5.77, 0.065], [7.154, 9.163, 6.786], [2.9, 5.261, 2.821], [1.221, 4.628, 9.854], [0.673, 6.018, 4.047], [3.124, 5.84, 8.241], [9.287, 8.015, 4.991], [0.07, 3.138, 5.658], [6.67, 6.496, 6.384], [5.64, 4.43, 4.789], [4.241, 6.317, 0.633], [9.227, 8.262, 0.657], [4.525, 9.204, 5.496], [0.724, 7.035, 8.784], [2.032, 2.691, 3.554], [5.965, 0.884, 0.944], [5.574, 1.691, 6.909], [7.629, 3.358, 6.889], [5.09, 4.15, 7.551], [4.232, 8.828, 0.691], [1.56, 1.036, 5.5], [2.493, 3.331, 7.702], [7.054, 2.53, 3.68], [8.69, 5.297, 5.423], [6.677, 4.99, 2.497], [3.726, 3.866, 9.879], [0.75, 2.069, 9.296], [3.706, 0.91, 9.163], [7.917, 0.483, 8.968], [9.722, 1.863, 3.501]], "Si": [[0.864, 2.206, 4.602], [6.647, 6.634, 2.607], [5.975, 3.77, 3.306], [9.034, 4.079, 6.459], [5.101, 7.592, 0.13], [1.957, 6.577, 3.185], [7.282, 1.441, 0.109], [8.82, 8.732, 3.421], [3.18, 10.013, 0.395], [3.686, 7.208, 7.49], [3.688, 4.326, 8.317], [9.183, 6.441, 4.405], [4.147, 7.829, 4.663], [8.406, 9.312, 7.991], [1.168, 8.61, 8.485], [5.543, 5.972, 5.303], [8.079, 7.255, 0.136], [0.051, 5.629, 9.134], [8.168, 1.508, 2.939], [0.705, 8.321, 1.328], [3.522, 2.037, 3.089], [1.08, 3.43, 8.604], [6.594, 7.695, 7.481], [6.246, 2.959, 7.715]], "Ti": [[4.765, 2.25, 0.59], [2.782, 5.405, 1.025]], "Y": [[6.144, 0.574, 5.062], [0.623, 1.32, 1.302], [1.175, 8.932, 5.431], [3.479, 0.851, 6.912]]}}, "run_times": ["a learned potential's quench at 7 K/ps in LAMMPS, 4 melts to a run, 4 runs (398 to 403 atoms): 3,973 to 6,467 s each on 4 vCPUs (AMD EPYC).", "a learned potential's quench of 6 small cells in LAMMPS (81 atoms): 376 s on 4 vCPUs (AMD EPYC).", "r²SCAN relaxation, 6 runs (76 to 81 atoms): 21 to 62 s each on 16 vCPUs (AMD EPYC, Intel Xeon).", "r²SCAN single point, 6 runs (76 to 81 atoms): 6 to 11 s each on 16 vCPUs (AMD EPYC, Intel Xeon).", "HSE06 single point, 6 runs (76 to 81 atoms): 12 to 38 s each on 16 vCPUs (AMD EPYC, Intel Xeon)."]}